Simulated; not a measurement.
{"series": "Wet etching of SiF₃–CH₃ by water", "what_changes": "the number of explicit waters", "about": "These values are gathered from the members' own records, and the series may have further members that aren't given here. A pair of members is compared in the methods that have both. The methods disagree on it if two put it in opposite orders, each by more than any stated margin, and it's otherwise too close to tell if one is within that margin. Signs are counted likewise. A percentage is null where the mean size is within the margin. Agreement between methods doesn't show that they're right.", "quantities": [{"quantity": "the free-energy barrier at 25 °C, in kJ/mol, as the largest rise from the separate reactants, their complex or an intermediate", "methods_and_checks": ["Each cluster is a free molecule, whose name gives the bond that breaks after a dash, or as atoms 1 and 2 of its SMILES, and one step's rate isn't a film's etch rate. The functionals' values are def2-TZVPD single points by PySCF 2.15.1, in SMD water unless another continuum is named, on B3LYP-D4's structures, which a learned potential proposed, and with B3LYP-D4's vibrations. Any CCSD(T) is Psi4 1.11's DLPNO, with MP2's correction to the basis limit and ωB97M-V's solvation. The separate reactants are the cluster alone, and the etchant with its waters, each at 1 mol/L but for water, which is pure. Every method's barrier is along the path whose top is the lowest found by ωB97M-V, though it may start from a minimum beside that path, and every method's highest free energy is on that same path, which needn't be the lowest by the other methods. These calculations missed their check against measurements. ωB97M-V's barriers are 13 kJ/mol (17%) off on average for molecules in water, and order 49 of 53 clearly different pairs rightly, but its differences are about as far off as the measured ones are large. Against films' etch rates it's 27 kJ/mol (30%) off for Si, Ge and their compounds, and 44 (54%) too low for metals' oxides. It orders only 24 of 35 clear pairs of films rightly, and wrongly makes nitride faster than silica in dilute HF, and Ge slower than Si in H₂O₂."], "members": [{"member": "no further water molecules", "note": "Direct.", "ωB97M-V": 194.2, "PBE0-D3(BJ)": 187.2, "r²SCAN-D4": 179.0, "LC-ωPBE-D3(BJ)": 192.5, "CCSD(T)": 207.1, "ωB97M-V in C-PCM": 195.4}, {"member": "1 further water molecule", "note": "Associative. Its record lists a doubt.", "ωB97M-V": 163.8, "PBE0-D3(BJ)": 157.9, "r²SCAN-D4": 144.0, "LC-ωPBE-D3(BJ)": 160.8, "CCSD(T)": 178.6, "ωB97M-V in C-PCM": 171.8}, {"member": "2 further water molecules", "note": "Associative.", "ωB97M-V": 157.6, "PBE0-D3(BJ)": 150.0, "r²SCAN-D4": 134.9, "LC-ωPBE-D3(BJ)": 155.0, "CCSD(T)": 173.1, "ωB97M-V in C-PCM": 162.2}, {"member": "3 further water molecules", "note": "Associative.", "ωB97M-V": 152.8, "PBE0-D3(BJ)": 147.9, "r²SCAN-D4": 134.0, "LC-ωPBE-D3(BJ)": 149.2, "CCSD(T)": 166.3, "ωB97M-V in C-PCM": 161.5}, {"member": "4 further water molecules", "note": "Associative.", "ωB97M-V": 152.1, "PBE0-D3(BJ)": 148.2, "r²SCAN-D4": 131.9, "LC-ωPBE-D3(BJ)": 150.8, "CCSD(T)": 165.2, "ωB97M-V in C-PCM": 159.7}, {"member": "6 further water molecules", "note": "Associative.", "ωB97M-V": 145.3, "PBE0-D3(BJ)": 137.8, "r²SCAN-D4": 124.4, "LC-ωPBE-D3(BJ)": 140.8, "ωB97M-V in C-PCM": 149.3}], "agreement": {"margin": 4.0, "all methods": {"on_each_member's_sign": {"agree": 6, "disagree": 0}, "on_each_pair's_order": {"agree": 12, "disagree": 0, "too_close_to_tell": 3}}, "PBE0-D3(BJ) against ωB97M-V": {"on_each_member's_sign": {"agree": 6, "disagree": 0}, "on_each_pair's_order": {"agree": 12, "disagree": 0, "too_close_to_tell": 3}, "mean_difference": -6.13, "mean_absolute_difference_as_percent_of_the_mean_size": 3.8, "mean_absolute_difference_in_changes_between_members_as_percent_of_their_mean_size": 9.6}, "r²SCAN-D4 against ωB97M-V": {"on_each_member's_sign": {"agree": 6, "disagree": 0}, "on_each_pair's_order": {"agree": 12, "disagree": 0, "too_close_to_tell": 3}, "mean_difference": -19.6, "mean_absolute_difference_as_percent_of_the_mean_size": 12.2, "mean_absolute_difference_in_changes_between_members_as_percent_of_their_mean_size": 15.5}, "LC-ωPBE-D3(BJ) against ωB97M-V": {"on_each_member's_sign": {"agree": 6, "disagree": 0}, "on_each_pair's_order": {"agree": 14, "disagree": 0, "too_close_to_tell": 1}, "mean_difference": -2.78, "mean_absolute_difference_as_percent_of_the_mean_size": 1.7, "mean_absolute_difference_in_changes_between_members_as_percent_of_their_mean_size": 7.8}, "ωB97M-V in C-PCM against ωB97M-V": {"on_each_member's_sign": {"agree": 6, "disagree": 0}, "on_each_pair's_order": {"agree": 12, "disagree": 0, "too_close_to_tell": 3}, "mean_difference": 5.68, "mean_absolute_difference_as_percent_of_the_mean_size": 3.5, "mean_absolute_difference_in_changes_between_members_as_percent_of_their_mean_size": 18.5}, "CCSD(T) against ωB97M-V": {"on_each_member's_sign": {"agree": 5, "disagree": 0}, "on_each_pair's_order": {"agree": 9, "disagree": 0, "too_close_to_tell": 1}, "mean_difference": 14.0, "mean_absolute_difference_as_percent_of_the_mean_size": 8.5, "mean_absolute_difference_in_changes_between_members_as_percent_of_their_mean_size": 7.2}}}, {"quantity": "the path's highest free energy above the separate reactants at 25 °C, in kJ/mol", "methods_and_checks": ["Each cluster is a free molecule, whose name gives the bond that breaks after a dash, or as atoms 1 and 2 of its SMILES, and one step's rate isn't a film's etch rate. The functionals' values are def2-TZVPD single points by PySCF 2.15.1, in SMD water unless another continuum is named, on B3LYP-D4's structures, which a learned potential proposed, and with B3LYP-D4's vibrations. Any CCSD(T) is Psi4 1.11's DLPNO, with MP2's correction to the basis limit and ωB97M-V's solvation. The separate reactants are the cluster alone, and the etchant with its waters, each at 1 mol/L but for water, which is pure. Every method's barrier is along the path whose top is the lowest found by ωB97M-V, though it may start from a minimum beside that path, and every method's highest free energy is on that same path, which needn't be the lowest by the other methods. These calculations missed their check against measurements. ωB97M-V's barriers are 13 kJ/mol (17%) off on average for molecules in water, and order 49 of 53 clearly different pairs rightly, but its differences are about as far off as the measured ones are large. Against films' etch rates it's 27 kJ/mol (30%) off for Si, Ge and their compounds, and 44 (54%) too low for metals' oxides. It orders only 24 of 35 clear pairs of films rightly, and wrongly makes nitride faster than silica in dilute HF, and Ge slower than Si in H₂O₂."], "members": [{"member": "no further water molecules", "ωB97M-V": 194.2, "PBE0-D3(BJ)": 187.2, "r²SCAN-D4": 179.0, "LC-ωPBE-D3(BJ)": 192.5, "CCSD(T)": 207.1, "ωB97M-V in C-PCM": 195.4}, {"member": "1 further water molecule", "ωB97M-V": 163.8, "PBE0-D3(BJ)": 157.9, "r²SCAN-D4": 144.0, "LC-ωPBE-D3(BJ)": 160.8, "CCSD(T)": 178.6, "ωB97M-V in C-PCM": 171.8}, {"member": "2 further water molecules", "ωB97M-V": 157.6, "PBE0-D3(BJ)": 150.0, "r²SCAN-D4": 134.9, "LC-ωPBE-D3(BJ)": 155.0, "CCSD(T)": 173.1, "ωB97M-V in C-PCM": 162.2}, {"member": "3 further water molecules", "ωB97M-V": 152.8, "PBE0-D3(BJ)": 147.9, "r²SCAN-D4": 134.0, "LC-ωPBE-D3(BJ)": 149.2, "CCSD(T)": 166.3, "ωB97M-V in C-PCM": 161.5}, {"member": "4 further water molecules", "ωB97M-V": 152.1, "PBE0-D3(BJ)": 148.2, "r²SCAN-D4": 131.9, "LC-ωPBE-D3(BJ)": 150.8, "CCSD(T)": 165.2, "ωB97M-V in C-PCM": 159.7}, {"member": "6 further water molecules", "ωB97M-V": 145.3, "PBE0-D3(BJ)": 137.8, "r²SCAN-D4": 124.4, "LC-ωPBE-D3(BJ)": 140.8, "ωB97M-V in C-PCM": 149.3}], "agreement": {"margin": 4.0, "all methods": {"on_each_member's_sign": {"agree": 6, "disagree": 0}, "on_each_pair's_order": {"agree": 12, "disagree": 0, "too_close_to_tell": 3}}, "PBE0-D3(BJ) against ωB97M-V": {"on_each_member's_sign": {"agree": 6, "disagree": 0}, "on_each_pair's_order": {"agree": 12, "disagree": 0, "too_close_to_tell": 3}, "mean_difference": -6.13, "mean_absolute_difference_as_percent_of_the_mean_size": 3.8, "mean_absolute_difference_in_changes_between_members_as_percent_of_their_mean_size": 9.6}, "r²SCAN-D4 against ωB97M-V": {"on_each_member's_sign": {"agree": 6, "disagree": 0}, "on_each_pair's_order": {"agree": 12, "disagree": 0, "too_close_to_tell": 3}, "mean_difference": -19.6, "mean_absolute_difference_as_percent_of_the_mean_size": 12.2, "mean_absolute_difference_in_changes_between_members_as_percent_of_their_mean_size": 15.5}, "LC-ωPBE-D3(BJ) against ωB97M-V": {"on_each_member's_sign": {"agree": 6, "disagree": 0}, "on_each_pair's_order": {"agree": 14, "disagree": 0, "too_close_to_tell": 1}, "mean_difference": -2.78, "mean_absolute_difference_as_percent_of_the_mean_size": 1.7, "mean_absolute_difference_in_changes_between_members_as_percent_of_their_mean_size": 7.8}, "ωB97M-V in C-PCM against ωB97M-V": {"on_each_member's_sign": {"agree": 6, "disagree": 0}, "on_each_pair's_order": {"agree": 12, "disagree": 0, "too_close_to_tell": 3}, "mean_difference": 5.68, "mean_absolute_difference_as_percent_of_the_mean_size": 3.5, "mean_absolute_difference_in_changes_between_members_as_percent_of_their_mean_size": 18.5}, "CCSD(T) against ωB97M-V": {"on_each_member's_sign": {"agree": 5, "disagree": 0}, "on_each_pair's_order": {"agree": 9, "disagree": 0, "too_close_to_tell": 1}, "mean_difference": 14.0, "mean_absolute_difference_as_percent_of_the_mean_size": 8.5, "mean_absolute_difference_in_changes_between_members_as_percent_of_their_mean_size": 7.2}}}]}